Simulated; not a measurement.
{"series": "Diffusion of Mn along grain boundaries of Mo (bcc)", "what_changes": "the boundary", "about": "These values are gathered from the members' own records, and the series may have further members that aren't given here. A pair of members is compared in the methods that have both. The methods disagree on it if two put it in opposite orders, each by more than any stated margin, and it's otherwise too close to tell if one is within that margin. Signs are counted likewise. A percentage is null where the mean size is within the margin. Agreement between methods doesn't show that they're right.", "quantities": [{"quantity": "activation energy in the easiest direction, in eV", "methods_and_checks": ["r²SCAN forms and saddles in the DFT code, from a learned potential's search, with the other methods as single points on those structures, scaled to their own lattices. They're at 0 K, with one defect in a small periodic cell. Each activation energy counts from the lowest state in its own cell, so a boundary that binds the mover can have a higher one than the crystal and still carry more. H, B, C, N and O were made to travel only as interstitials. This sort missed its lab check, of activation energies in metals. Differences between guests in one metal were off by 0.41 eV, or 148% of their measured size. Differences between metals' self-diffusion were off by 0.50 eV, or 54% of their measured size. Most guests' measurements are of the triple product, which includes segregation, and were compared with the route's top over the guest in the perfect crystal. The median of three of our higher-energy boundaries stood for a polycrystal. Each was taken in its easiest direction, though a real polycrystal needs the harder ones too."], "members": [{"member": "Σ3 (112)[1-10] symmetric tilt boundary", "r²SCAN": 3.94, "PBEsol": 3.88, "RPBE": 3.62}, {"member": "Σ3 (110) twist boundary", "r²SCAN": 3.61, "PBEsol": 3.52, "RPBE": 3.25}, {"member": "Σ5 (310)[001] symmetric tilt boundary", "note": "For Mn as an interstitial, or on a site beside an interstitial Mo atom, at the boundary: at its highest point in either direction the two sides have sheared by 0.5 Å, which one defect couldn't do to a wide boundary, so that barrier may depend on the cell's width.", "r²SCAN": 2.3, "PBEsol": 1.64, "RPBE": 1.82}, {"member": "Σ13 (431)[-111] symmetric tilt boundary", "r²SCAN": 2.19, "PBEsol": 1.94, "RPBE": 1.9}, {"member": "Σ11 (332)[1-10] symmetric tilt boundary", "r²SCAN": 2.67, "PBEsol": 2.41, "RPBE": 2.28}, {"member": "Σ13 (510)[001] symmetric tilt boundary", "r²SCAN": 2.32, "PBEsol": 1.92, "RPBE": 1.91}, {"member": "Σ7 (321)[-111] symmetric tilt boundary", "r²SCAN": 1.51, "PBEsol": 1.14, "RPBE": 1.16}, {"member": "Σ3 (111)[1-10] symmetric tilt boundary", "r²SCAN": 2.02, "PBEsol": 2.47, "RPBE": 2.1}, {"member": "Σ11 (113)[1-10] symmetric tilt boundary", "r²SCAN": 1.58, "PBEsol": 1.57, "RPBE": 1.48}, {"member": "Σ17 (530)[001] symmetric tilt boundary", "r²SCAN": 2.42, "PBEsol": 2.63, "RPBE": 2.35}, {"member": "Σ9 (114)[1-10] symmetric tilt boundary", "r²SCAN": 1.72, "PBEsol": 1.66, "RPBE": 1.58}, {"member": "Σ19 (116)[1-10] symmetric tilt boundary", "r²SCAN": 1.06, "PBEsol": 1.12, "RPBE": 1.06}, {"member": "Σ5 (210)[001] symmetric tilt boundary", "r²SCAN": 2.28, "PBEsol": 2.24, "RPBE": 2.12}, {"member": "Σ5 (001) twist boundary", "r²SCAN": 2.56, "PBEsol": 2.59, "RPBE": 2.53}], "agreement": {"margin": 0.05, "PBEsol against r²SCAN": {"on_each_member's_sign": {"agree": 14, "disagree": 0}, "on_each_pair's_order": {"agree": 76, "disagree": 8, "too_close_to_tell": 7}, "mean_difference": -0.104, "mean_absolute_difference_as_percent_of_the_mean_size": 9.2, "mean_absolute_difference_in_changes_between_members_as_percent_of_their_mean_size": 36.1}, "RPBE against r²SCAN": {"on_each_member's_sign": {"agree": 14, "disagree": 0}, "on_each_pair's_order": {"agree": 80, "disagree": 6, "too_close_to_tell": 5}, "mean_difference": -0.216, "mean_absolute_difference_as_percent_of_the_mean_size": 9.9, "mean_absolute_difference_in_changes_between_members_as_percent_of_their_mean_size": 24.1}}}, {"quantity": "segregation energy of the lowest state, in eV (negative where it's bound)", "methods_and_checks": ["r²SCAN forms and saddles in the DFT code, from a learned potential's search, with the other methods as single points on those structures, scaled to their own lattices. They're at 0 K, with one defect in a small periodic cell. Each activation energy counts from the lowest state in its own cell, so a boundary that binds the mover can have a higher one than the crystal and still carry more. H, B, C, N and O were made to travel only as interstitials. This sort missed its lab check, of activation energies in metals. Differences between guests in one metal were off by 0.41 eV, or 148% of their measured size. Differences between metals' self-diffusion were off by 0.50 eV, or 54% of their measured size. Most guests' measurements are of the triple product, which includes segregation, and were compared with the route's top over the guest in the perfect crystal. The median of three of our higher-energy boundaries stood for a polycrystal. Each was taken in its easiest direction, though a real polycrystal needs the harder ones too."], "members": [{"member": "Σ3 (112)[1-10] symmetric tilt boundary", "r²SCAN": -0.08, "PBEsol": -0.14, "RPBE": -0.11}, {"member": "Σ3 (110) twist boundary", "r²SCAN": -0.06, "PBEsol": -0.14, "RPBE": -0.1}, {"member": "Σ5 (310)[001] symmetric tilt boundary", "note": "For Mn as an interstitial, or on a site beside an interstitial Mo atom, at the boundary: at its highest point in either direction the two sides have sheared by 0.5 Å, which one defect couldn't do to a wide boundary, so that barrier may depend on the cell's width.", "r²SCAN": -0.22, "PBEsol": -0.32, "RPBE": -0.26}, {"member": "Σ13 (431)[-111] symmetric tilt boundary", "r²SCAN": -0.33, "PBEsol": -0.74, "RPBE": -0.51}, {"member": "Σ11 (332)[1-10] symmetric tilt boundary", "r²SCAN": -0.5, "PBEsol": -0.88, "RPBE": -0.64}, {"member": "Σ13 (510)[001] symmetric tilt boundary", "r²SCAN": -0.41, "PBEsol": -0.71, "RPBE": -0.53}, {"member": "Σ7 (321)[-111] symmetric tilt boundary", "r²SCAN": -0.53, "PBEsol": -0.82, "RPBE": -0.63}, {"member": "Σ3 (111)[1-10] symmetric tilt boundary", "r²SCAN": -0.55, "PBEsol": -1.13, "RPBE": -0.83}, {"member": "Σ11 (113)[1-10] symmetric tilt boundary", "r²SCAN": -0.68, "PBEsol": -1.16, "RPBE": -0.88}, {"member": "Σ17 (530)[001] symmetric tilt boundary", "r²SCAN": -0.41, "PBEsol": -0.66, "RPBE": -0.51}, {"member": "Σ9 (114)[1-10] symmetric tilt boundary", "r²SCAN": -0.61, "PBEsol": -1.14, "RPBE": -0.82}, {"member": "Σ19 (116)[1-10] symmetric tilt boundary", "r²SCAN": -0.77, "PBEsol": -1.38, "RPBE": -1.04}, {"member": "Σ5 (210)[001] symmetric tilt boundary", "r²SCAN": -0.45, "PBEsol": -1.08, "RPBE": -0.8}, {"member": "Σ5 (001) twist boundary", "r²SCAN": -0.44, "PBEsol": -0.75, "RPBE": -0.57}], "agreement": {"margin": 0.05, "PBEsol against r²SCAN": {"on_each_member's_sign": {"agree": 14, "disagree": 0}, "on_each_pair's_order": {"agree": 72, "disagree": 2, "too_close_to_tell": 17}, "mean_difference": -0.358, "mean_absolute_difference_as_percent_of_the_mean_size": 82.9, "mean_absolute_difference_in_changes_between_members_as_percent_of_their_mean_size": 95.9}, "RPBE against r²SCAN": {"on_each_member's_sign": {"agree": 14, "disagree": 0}, "on_each_pair's_order": {"agree": 73, "disagree": 1, "too_close_to_tell": 17}, "mean_difference": -0.156, "mean_absolute_difference_as_percent_of_the_mean_size": 36.3, "mean_absolute_difference_in_changes_between_members_as_percent_of_their_mean_size": 47.5}}}, {"quantity": "activation energy in the easiest direction less the perfect crystal's, in eV", "methods_and_checks": ["r²SCAN forms and saddles in the DFT code, from a learned potential's search, with the other methods as single points on those structures, scaled to their own lattices. They're at 0 K, with one defect in a small periodic cell. Each activation energy counts from the lowest state in its own cell, so a boundary that binds the mover can have a higher one than the crystal and still carry more. H, B, C, N and O were made to travel only as interstitials. This sort missed its lab check, of activation energies in metals. Differences between guests in one metal were off by 0.41 eV, or 148% of their measured size. Differences between metals' self-diffusion were off by 0.50 eV, or 54% of their measured size. Most guests' measurements are of the triple product, which includes segregation, and were compared with the route's top over the guest in the perfect crystal. The median of three of our higher-energy boundaries stood for a polycrystal. Each was taken in its easiest direction, though a real polycrystal needs the harder ones too."], "members": [{"member": "Σ3 (112)[1-10] symmetric tilt boundary", "r²SCAN": -0.42, "PBEsol": -0.14, "RPBE": -0.2}, {"member": "Σ3 (110) twist boundary", "r²SCAN": -0.75, "PBEsol": -0.5, "RPBE": -0.58}, {"member": "Σ5 (310)[001] symmetric tilt boundary", "note": "For Mn as an interstitial, or on a site beside an interstitial Mo atom, at the boundary: at its highest point in either direction the two sides have sheared by 0.5 Å, which one defect couldn't do to a wide boundary, so that barrier may depend on the cell's width.", "r²SCAN": -2.06, "PBEsol": -2.38, "RPBE": -2.01}, {"member": "Σ13 (431)[-111] symmetric tilt boundary", "r²SCAN": -2.17, "PBEsol": -2.07, "RPBE": -1.93}, {"member": "Σ11 (332)[1-10] symmetric tilt boundary", "r²SCAN": -1.69, "PBEsol": -1.61, "RPBE": -1.54}, {"member": "Σ13 (510)[001] symmetric tilt boundary", "r²SCAN": -2.04, "PBEsol": -2.1, "RPBE": -1.91}, {"member": "Σ7 (321)[-111] symmetric tilt boundary", "r²SCAN": -2.85, "PBEsol": -2.88, "RPBE": -2.67}, {"member": "Σ3 (111)[1-10] symmetric tilt boundary", "r²SCAN": -2.34, "PBEsol": -1.55, "RPBE": -1.73}, {"member": "Σ11 (113)[1-10] symmetric tilt boundary", "r²SCAN": -2.78, "PBEsol": -2.45, "RPBE": -2.34}, {"member": "Σ17 (530)[001] symmetric tilt boundary", "r²SCAN": -1.94, "PBEsol": -1.39, "RPBE": -1.48}, {"member": "Σ9 (114)[1-10] symmetric tilt boundary", "r²SCAN": -2.64, "PBEsol": -2.36, "RPBE": -2.25}, {"member": "Σ19 (116)[1-10] symmetric tilt boundary", "r²SCAN": -3.3, "PBEsol": -2.9, "RPBE": -2.77}, {"member": "Σ5 (210)[001] symmetric tilt boundary", "r²SCAN": -2.08, "PBEsol": -1.78, "RPBE": -1.7}, {"member": "Σ5 (001) twist boundary", "r²SCAN": -1.8, "PBEsol": -1.42, "RPBE": -1.3}], "agreement": {"margin": 0.05, "PBEsol against r²SCAN": {"on_each_member's_sign": {"agree": 14, "disagree": 0}, "on_each_pair's_order": {"agree": 76, "disagree": 8, "too_close_to_tell": 7}, "mean_difference": 0.238, "mean_absolute_difference_as_percent_of_the_mean_size": 14.4, "mean_absolute_difference_in_changes_between_members_as_percent_of_their_mean_size": 36.1}, "RPBE against r²SCAN": {"on_each_member's_sign": {"agree": 14, "disagree": 0}, "on_each_pair's_order": {"agree": 80, "disagree": 6, "too_close_to_tell": 5}, "mean_difference": 0.318, "mean_absolute_difference_as_percent_of_the_mean_size": 15.4, "mean_absolute_difference_in_changes_between_members_as_percent_of_their_mean_size": 23.9}}}, {"quantity": "activation energy of that mover's dilute flux in the easiest direction less the perfect crystal's, in eV (with the segregation energy counted)", "methods_and_checks": ["r²SCAN forms and saddles in the DFT code, from a learned potential's search, with the other methods as single points on those structures, scaled to their own lattices. They're at 0 K, with one defect in a small periodic cell. Each activation energy counts from the lowest state in its own cell, so a boundary that binds the mover can have a higher one than the crystal and still carry more. H, B, C, N and O were made to travel only as interstitials. This sort missed its lab check, of activation energies in metals. Differences between guests in one metal were off by 0.41 eV, or 148% of their measured size. Differences between metals' self-diffusion were off by 0.50 eV, or 54% of their measured size. Most guests' measurements are of the triple product, which includes segregation, and were compared with the route's top over the guest in the perfect crystal. The median of three of our higher-energy boundaries stood for a polycrystal. Each was taken in its easiest direction, though a real polycrystal needs the harder ones too."], "members": [{"member": "Σ3 (112)[1-10] symmetric tilt boundary", "r²SCAN": -0.5, "PBEsol": -0.28, "RPBE": -0.31}, {"member": "Σ3 (110) twist boundary", "r²SCAN": -0.81, "PBEsol": -0.63, "RPBE": -0.67}, {"member": "Σ5 (310)[001] symmetric tilt boundary", "note": "For Mn as an interstitial, or on a site beside an interstitial Mo atom, at the boundary: at its highest point in either direction the two sides have sheared by 0.5 Å, which one defect couldn't do to a wide boundary, so that barrier may depend on the cell's width.", "r²SCAN": -2.28, "PBEsol": -2.69, "RPBE": -2.26}, {"member": "Σ13 (431)[-111] symmetric tilt boundary", "r²SCAN": -2.51, "PBEsol": -2.81, "RPBE": -2.43}, {"member": "Σ11 (332)[1-10] symmetric tilt boundary", "r²SCAN": -2.19, "PBEsol": -2.49, "RPBE": -2.18}, {"member": "Σ13 (510)[001] symmetric tilt boundary", "r²SCAN": -2.46, "PBEsol": -2.81, "RPBE": -2.44}, {"member": "Σ7 (321)[-111] symmetric tilt boundary", "r²SCAN": -3.38, "PBEsol": -3.7, "RPBE": -3.3}, {"member": "Σ3 (111)[1-10] symmetric tilt boundary", "r²SCAN": -2.9, "PBEsol": -2.68, "RPBE": -2.56}, {"member": "Σ11 (113)[1-10] symmetric tilt boundary", "r²SCAN": -3.46, "PBEsol": -3.62, "RPBE": -3.23}, {"member": "Σ17 (530)[001] symmetric tilt boundary", "r²SCAN": -2.35, "PBEsol": -2.05, "RPBE": -1.99}, {"member": "Σ9 (114)[1-10] symmetric tilt boundary", "r²SCAN": -3.25, "PBEsol": -3.5, "RPBE": -3.08}, {"member": "Σ19 (116)[1-10] symmetric tilt boundary", "r²SCAN": -4.07, "PBEsol": -4.27, "RPBE": -3.81}, {"member": "Σ5 (210)[001] symmetric tilt boundary", "r²SCAN": -2.53, "PBEsol": -2.85, "RPBE": -2.5}, {"member": "Σ5 (001) twist boundary", "r²SCAN": -2.24, "PBEsol": -2.17, "RPBE": -1.87}], "agreement": {"margin": 0.05, "PBEsol against r²SCAN": {"on_each_member's_sign": {"agree": 14, "disagree": 0}, "on_each_pair's_order": {"agree": 78, "disagree": 7, "too_close_to_tell": 6}, "mean_difference": -0.116, "mean_absolute_difference_as_percent_of_the_mean_size": 10.3, "mean_absolute_difference_in_changes_between_members_as_percent_of_their_mean_size": 27.0}, "RPBE against r²SCAN": {"on_each_member's_sign": {"agree": 14, "disagree": 0}, "on_each_pair's_order": {"agree": 84, "disagree": 3, "too_close_to_tell": 4}, "mean_difference": 0.164, "mean_absolute_difference_as_percent_of_the_mean_size": 6.6, "mean_absolute_difference_in_changes_between_members_as_percent_of_their_mean_size": 14.4}}}]}